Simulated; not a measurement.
{"material": "Pnma LaAsTe(001) on I-42d MgSiAs₂(110)", "family": "junctions of semiconductors and insulators", "design": {"substrate": "MgSiAs2", "film": "LaAsTe", "fit": 1}, "method": "One abrupt interface between two stoichiometric slabs in vacuum, at 0 K, with the film strained to the substrate. Indices are on the axes of each space group's standard setting. Each crystal was relaxed beforehand in r²SCAN+rVV10 in VASP. The learned potential PET-MAD ranked its faces and endings, and with D3 chose the arrangement, and but for magnetic metals and some other magnets set the film's thinning and inner displacements and each slab's far face, which DFT holds as they are. r²SCAN+rVV10 in our DFT code (PAW, 480 eV, dipole correction) relaxed up to 6 Å on each side of the interface, and the same atoms of each slab alone, for up to three pairs of endings. The values are those of the pair with the highest work of separation less the cost of its two cuts, which is the potential's less what the bare slabs gain in DFT. Band edges are those of the unstrained bulk crystals in HSE06, plus any spin–orbit shift from r²SCAN in VASP, lined up by the atoms' potentials in each slab's middle, and followed to the interface along any field there.", "check_against_measurements": {"summary": "The valence offsets were compared with published measurements on 103 pairs, whatever face was measured, and the conduction offsets on 40, many of them derived from measured gaps. They were 0.91 and 0.93 eV off (root mean square). Half of the valence offsets were within 0.38 eV, but 19 missed by over 1 eV, and the worst by 3.9 eV. Sorted afterwards, those with a face that is said to be made neutral by a partly filled plane, or with a warning of a field, did no better than predicting no change, and those with a gap of over 6 eV were about 1.2 eV off. The work and the dipole are unchecked. About a fifth of the library was added after this comparison: most of its magnets, ordered alloys and semimetals, every crystal of over 24 atoms, and those with Pr, Nd or a noble gas.", "properties": {"valence offset": {"bar": "missed, with a mean error in a change of 0.92 eV, against a bar of 0.35 and 1.76 for predicting no change", "least_change_taken_as_resolved": "0.95 eV"}, "conduction offset": {"bar": "missed, with a mean error in a change of 0.70 eV, against a bar of 0.35 and 1.42 for predicting no change", "least_change_taken_as_resolved": "0.95 eV"}}}, "known_limit": "Our DFT code often warns that a k-mesh, which is shifted off Γ, lacks the crystal's symmetry. For 107 bulk crystals with that warning, the HSE06 gaps were within 0.1 eV of VASP's. Its effect on the slabs is untested.", "warnings": ["Spin–orbit coupling may close or invert LaAsTe's gap, which these edges don't allow for, so they may be out by a few tenths of an eV.", "Nothing tests how far the two crystals would react in time, or whether this interface could be grown. Other faces, endings or oxygen contents can give very different values."], "caution": "Some of these results are doubtful; see the notes after them.", "substrate": {"formula": "MgSiAs2", "space_group": "I-42d", "lattice_lengths_A": [5.901, 5.901, 10.67], "face": "(110)", "cells_in_the_ending": 1, "outer_planes_before_relaxing": "MgSiAs, As at 0.3 Å, MgSiAs at 2.2 Å, As at 2.4 Å", "on_the_relaxed_bare_face": "each element's outermost atom lies at a depth of 0.0 Å for As, 0.8 Å for Mg and 0.9 Å for Si", "hse06_gap_eV": 1.76, "r2scan_rvv10_gap_without_spin_orbit_coupling_eV": 1.47, "spin_orbit_coupling_included": true, "bare_ionisation_energy_eV": 5.51, "bare_electron_affinity_eV": 3.76}, "film": {"formula": "LaAsTe", "space_group": "Pnma", "lattice_lengths_A": [7.898, 4.183, 10.36], "face": "(001)", "cells_in_the_ending": 1, "outer_planes_before_relaxing": "LaTe, As at 1.2 Å, As at 2.0 Å", "on_the_relaxed_bare_face": "each element's outermost atom lies at a depth of 0.0 Å for Te, 0.5 Å for La and 1.1 Å for As", "note": "The lattice lengths are the unstrained crystal's, and the bare levels the strained film's.", "hse06_gap_eV": 0.46, "r2scan_rvv10_gap_without_spin_orbit_coupling_eV": 0.27, "spin_orbit_coupling_included": true, "bare_ionisation_energy_eV": 4.22, "bare_electron_affinity_eV": 3.76}, "fit": "4 cells of LaAsTe(001) on 3 of MgSiAs₂(110), with [010] along [1-10], in 133.6 Å² and 252 atoms; the film is strained by +1.3% and −0.3% in the plane and −0.4% along its normal", "values": {"valence_offset_eV": 0.54, "conduction_offset_eV": -0.76, "work_of_separation_J_per_m2": 0.78, "shortest_distance_across_A": 2.64, "interface_dipole_eV": -0.75, "alignment": "straddling (type I), with the lower conduction edge in LaAsTe and the higher valence edge in LaAsTe"}, "standard_errors": {}, "definitions": {"valence_offset_eV": "The film's valence edge less the substrate's.", "conduction_offset_eV": "The film's conduction edge less the substrate's.", "work_of_separation_J_per_m2": "The energy to part the interface into two relaxed slabs, with the film still strained.", "shortest_distance_across_A": "The shortest distance between an atom of the substrate and one of the film.", "interface_dipole_eV": "How far joining raises the film's levels against the substrate's, from where a common vacuum level puts them."}, "search": ["the learned potential PET-MAD, with D3's dispersion, relaxed 32 placings, and has a work of separation of 0.83 J/m² for this one", "MgSiAs₂ ends, before relaxing and in one cell of its face, in MgSiAs, As at 0.3 Å, MgSiAs at 2.2 Å, As at 2.4 Å", "LaAsTe ends, before relaxing and in one cell of its face, in LaTe, As at 1.2 Å, As at 2.0 Å"], "other_endings": [], "bonding": "shortest distance across 2.64 Å (Te–Si, the film's atom first); contacts within 1.17 times their covalent radii and 0.7 Å of both atoms' shortest: Te–Si 0.7 per nm² at 2.64 Å, Te–As 0.7 per nm² at 2.66 Å, As–Mg 1.5 per nm² at 2.86–2.94 Å, Te–Mg 2.2 per nm² at 2.89–3.01 Å, La–As 6.7 per nm² at 2.96–3.70 Å, La–Si 1.5 per nm² at 3.02–3.34 Å, La–Mg 1.5 per nm² at 3.35–3.58 Å", "structure": {"cell_A": [[5.141, 6.573, 0.0], [-15.177, 6.573, 0.0], [0.0, 0.0, 60.48]], "symbols": "As Mg Si As As Mg Si As As Mg Si As As Mg Si As As Mg Si As As Mg Si As As Mg Si As As Mg Si As As Mg Si As As Mg Si As As Mg Si As As Mg Si As As Mg Si As As Mg Si As As Mg Si As As Mg Si As As Mg Si As As Mg Si As As Mg Si As As Mg Si As As Mg Si As As Mg Si As As Mg Si As As Mg Si As As Mg Si As As Mg Si As As Mg Si As As Mg Si As As Mg Si As As Mg Si As As Mg Si As As Mg Si As As Mg Si As La Te As As Te La La Te As As Te La La Te As As Te La La Te As As Te La La Te As As Te La La Te As As Te La La Te As As Te La La Te As As Te La La Te As As Te La La Te As As Te La La Te As As Te La La Te As As Te La La Te As As Te La La Te As As Te La La Te As As Te La La Te As As Te La La Te As As Te La La Te As As Te La La Te As As Te La La Te As As Te La", "substrate_atoms": 132, "positions_from_the_learned_potential_A": [[-6.01, 7.2, 6.63], [-5.56, 9.64, 7.41], [-7.91, 6.44, 7.5], [-8.3, 4.17, 7.06], [-2.62, 7.48, 8.95], [-5.08, 6.58, 9.04], [-2.43, 9.84, 9.12], [-6.97, 10.58, 9.35], [-8.7, 3.98, 11.08], [-8.42, 6.57, 11.23], [-5.81, 9.86, 11.26], [-5.97, 7.51, 11.37], [-6.79, 10.8, 13.17], [-9.22, 9.86, 13.32], [-5.02, 6.57, 13.32], [-2.77, 7.28, 13.47], [-6.16, 7.28, 15.26], [-5.83, 9.86, 15.41], [-8.4, 6.57, 15.41], [-8.55, 4.23, 15.56], [-2.59, 7.51, 17.34], [-11.79, 6.57, 17.49], [-9.22, 9.86, 17.49], [-6.98, 10.56, 17.64], [-8.73, 3.99, 19.43], [-8.4, 6.57, 19.58], [-5.83, 9.86, 19.58], [-5.98, 7.51, 19.73], [-6.79, 10.8, 21.51], [-9.22, 9.86, 21.67], [-5.02, 6.57, 21.67], [-2.77, 7.28, 21.82], [-6.19, 7.33, 23.62], [-5.92, 9.95, 23.91], [-8.45, 6.59, 23.87], [-8.51, 4.21, 24.02], [-2.47, 7.48, 25.8], [-11.94, 6.56, 26.08], [-9.25, 9.85, 26.05], [-6.99, 10.52, 26.37], [-8.68, 3.78, 27.99], [-8.58, 6.59, 28.33], [-5.93, 9.49, 28.35], [-5.94, 7.15, 28.09], [-12.79, 7.2, 6.63], [-12.34, 9.64, 7.41], [-14.68, 6.44, 7.5], [-9.93, 10.74, 7.06], [-9.39, 7.48, 8.95], [-11.86, 6.58, 9.04], [-9.2, 9.84, 9.12], [1.44, 4.01, 9.35], [-10.34, 10.55, 11.08], [5.12, 6.57, 11.23], [-12.58, 9.86, 11.26], [-12.74, 7.51, 11.37], [1.61, 4.23, 13.17], [-0.82, 3.29, 13.32], [-11.79, 6.57, 13.32], [-9.55, 7.28, 13.47], [-12.93, 7.28, 15.26], [2.57, 3.29, 15.41], [0.0, 0.0, 15.41], [-10.18, 10.8, 15.56], [-9.36, 7.51, 17.34], [1.75, 6.57, 17.49], [-0.82, 3.29, 17.49], [1.43, 3.99, 17.64], [-10.36, 10.56, 19.43], [0.0, 0.0, 19.58], [2.57, 3.29, 19.58], [-12.75, 7.51, 19.73], [1.61, 4.23, 21.51], [-0.82, 3.29, 21.67], [-11.79, 6.57, 21.67], [-9.55, 7.28, 21.82], [-12.88, 7.15, 23.66], [-12.34, 9.69, 23.5], [-9.99, 13.02, 23.68], [-10.0, 10.7, 23.96], [-9.45, 7.48, 25.9], [1.86, 6.67, 25.51], [-0.7, 3.21, 25.24], [1.43, 4.15, 25.37], [-10.77, 10.9, 27.62], [-0.86, 1.45, 28.26], [2.41, 3.26, 27.2], [-13.37, 7.8, 27.96], [0.76, 7.2, 6.63], [-3.93, 3.06, 7.41], [-1.13, 6.44, 7.5], [-1.53, 4.17, 7.06], [-0.99, 0.91, 8.95], [1.69, 6.58, 9.04], [-0.79, 3.27, 9.12], [-5.34, 4.01, 9.35], [-1.93, 3.98, 11.08], [-1.65, 6.57, 11.23], [-4.18, 3.29, 11.26], [0.8, 7.51, 11.37], [-5.16, 4.23, 13.17], [-7.59, 3.29, 13.32], [1.75, 6.57, 13.32], [-1.14, 0.7, 13.47], [0.61, 7.28, 15.26], [-4.2, 3.29, 15.41], [-1.63, 6.57, 15.41], [-1.77, 4.23, 15.56], [-0.96, 0.94, 17.34], [-5.02, 6.57, 17.49], [-7.59, 3.29, 17.49], [-5.35, 3.99, 17.64], [-1.96, 3.99, 19.43], [-1.63, 6.57, 19.58], [-4.2, 3.29, 19.58], [0.8, 7.51, 19.73], [-5.16, 4.23, 21.51], [-7.59, 3.29, 21.67], [1.75, 6.57, 21.67], [-1.14, 0.7, 21.82], [0.52, 7.4, 23.49], [-4.38, 3.39, 23.83], [-1.65, 6.61, 23.74], [-1.97, 4.3, 23.67], [-0.86, 0.92, 25.56], [-4.98, 6.67, 25.81], [-7.55, 3.27, 26.01], [-5.28, 4.09, 26.22], [-1.32, 3.87, 27.34], [-0.82, 6.37, 27.53], [-3.55, 3.31, 27.68], [1.58, 7.54, 28.02], [0.83, 7.15, 53.28], [-2.19, 6.86, 53.85], [-8.22, 3.62, 52.65], [0.96, 4.39, 51.73], [0.07, 7.74, 50.35], [-3.12, 7.59, 50.6], [0.07, 5.08, 48.54], [-8.11, 3.54, 48.5], [-2.15, 6.88, 47.35], [0.09, 7.66, 46.52], [0.9, 4.44, 45.37], [-2.14, 9.47, 45.34], [1.01, 7.01, 43.38], [-2.25, 6.91, 43.34], [-8.2, 3.56, 42.2], [1.0, 4.41, 41.37], [0.18, 7.64, 40.22], [-3.08, 7.54, 40.17], [0.07, 5.08, 38.23], [-8.11, 3.54, 38.18], [-2.15, 6.88, 37.04], [0.09, 7.66, 36.2], [0.9, 4.44, 35.06], [-2.14, 9.47, 35.02], [1.07, 6.95, 33.03], [-2.21, 6.86, 32.89], [-8.24, 3.6, 31.9], [1.03, 4.29, 30.93], [-0.23, 7.7, 29.98], [-3.53, 7.74, 29.79], [-8.05, 8.79, 53.28], [-11.06, 8.5, 53.85], [3.22, 5.26, 52.65], [-7.91, 6.04, 51.73], [-8.8, 9.38, 50.35], [-12.0, 9.23, 50.6], [-8.8, 6.72, 48.54], [3.33, 5.18, 48.5], [-11.03, 8.52, 47.35], [-8.78, 9.31, 46.52], [-7.97, 6.08, 45.37], [-11.01, 11.11, 45.34], [-7.86, 8.65, 43.38], [-11.12, 8.55, 43.34], [3.25, 5.21, 42.2], [-7.88, 6.05, 41.37], [-8.69, 9.29, 40.22], [-11.95, 9.19, 40.17], [-8.8, 6.72, 38.23], [3.33, 5.18, 38.18], [-11.03, 8.52, 37.04], [-8.78, 9.31, 36.2], [-7.97, 6.08, 35.06], [-11.01, 11.11, 35.02], [-7.87, 8.66, 33.13], [-11.08, 8.53, 33.17], [3.31, 5.24, 31.77], [-8.05, 6.13, 31.2], [-8.49, 9.16, 29.89], [-11.69, 9.1, 30.11], [-1.74, 3.86, 53.28], [-4.76, 3.57, 53.85], [-5.65, 6.91, 52.65], [-1.61, 1.11, 51.73], [-2.5, 4.45, 50.35], [-5.69, 4.3, 50.6], [-2.5, 1.79, 48.54], [-5.54, 6.82, 48.5], [-4.72, 3.59, 47.35], [-2.48, 4.38, 46.52], [-1.67, 1.15, 45.37], [-4.71, 6.18, 45.34], [-1.56, 3.72, 43.38], [-4.82, 3.62, 43.34], [-5.63, 6.85, 42.2], [-1.57, 1.12, 41.37], [-2.39, 4.36, 40.22], [-5.65, 4.26, 40.17], [-2.5, 1.79, 38.23], [-5.54, 6.82, 38.18], [-4.72, 3.59, 37.04], [-2.48, 4.38, 36.2], [-1.67, 1.15, 35.06], [-4.71, 6.18, 35.02], [-1.52, 3.66, 32.98], [-4.84, 3.59, 33.01], [-5.68, 6.88, 31.9], [-1.34, 1.1, 30.93], [-3.06, 4.54, 29.92], [-6.14, 4.46, 29.77], [-10.62, 5.5, 53.28], [-8.49, 11.79, 53.85], [0.65, 1.98, 52.65], [-5.34, 9.32, 51.73], [-11.37, 6.09, 50.35], [-9.43, 12.52, 50.6], [-6.23, 10.01, 48.54], [0.76, 1.89, 48.5], [-8.46, 11.81, 47.35], [-11.35, 6.02, 46.52], [-5.4, 9.37, 45.37], [-13.58, 7.83, 45.34], [-10.43, 5.36, 43.38], [-8.55, 11.84, 43.34], [0.67, 1.92, 42.2], [-5.31, 9.34, 41.37], [-11.26, 6.0, 40.22], [-9.38, 12.47, 40.17], [-6.23, 10.01, 38.23], [0.76, 1.89, 38.18], [-8.46, 11.81, 37.04], [-11.35, 6.02, 36.2], [-5.4, 9.37, 35.06], [-13.58, 7.83, 35.02], [-10.45, 5.39, 33.13], [-8.53, 11.82, 33.11], [0.85, 1.93, 31.89], [-5.48, 9.46, 31.14], [-11.05, 5.91, 29.9], [-9.07, 12.29, 30.03]], "relaxed_positions_A": [[-6.01, 7.2, 6.63], [-5.56, 9.64, 7.41], [-7.91, 6.44, 7.5], [-8.3, 4.17, 7.06], [-2.62, 7.48, 8.95], [-5.08, 6.58, 9.04], [-2.43, 9.84, 9.12], [-6.97, 10.58, 9.35], [-8.7, 3.98, 11.08], [-8.42, 6.57, 11.23], [-5.81, 9.86, 11.26], [-5.97, 7.51, 11.37], [-6.79, 10.8, 13.17], [-9.22, 9.86, 13.32], [-5.02, 6.57, 13.32], [-2.77, 7.28, 13.47], [-6.16, 7.28, 15.26], [-5.83, 9.86, 15.41], [-8.4, 6.57, 15.41], [-8.55, 4.23, 15.56], [-2.59, 7.51, 17.34], [-11.79, 6.57, 17.49], [-9.22, 9.86, 17.49], [-6.98, 10.56, 17.64], [-8.73, 3.99, 19.43], [-8.4, 6.57, 19.58], [-5.83, 9.86, 19.58], [-5.98, 7.51, 19.73], [-6.79, 10.8, 21.51], [-9.22, 9.86, 21.67], [-5.02, 6.57, 21.67], [-2.77, 7.28, 21.82], [-6.2, 7.34, 23.61], [-5.94, 9.97, 23.94], [-8.47, 6.61, 23.88], [-8.52, 4.21, 24.02], [-2.46, 7.46, 25.79], [-11.99, 6.6, 26.15], [-9.29, 9.9, 26.12], [-6.98, 10.51, 26.42], [-8.68, 3.75, 28.02], [-8.6, 6.59, 28.32], [-5.91, 9.46, 28.35], [-5.91, 7.12, 28.13], [-12.79, 7.2, 6.63], [-12.34, 9.64, 7.41], [-14.68, 6.44, 7.5], [-9.93, 10.74, 7.06], [-9.39, 7.48, 8.95], [-11.86, 6.58, 9.04], [-9.2, 9.84, 9.12], [1.44, 4.01, 9.35], [-10.34, 10.55, 11.08], [5.12, 6.57, 11.23], [-12.58, 9.86, 11.26], [-12.74, 7.51, 11.37], [1.61, 4.23, 13.17], [-0.82, 3.29, 13.32], [-11.79, 6.57, 13.32], [-9.55, 7.28, 13.47], [-12.93, 7.28, 15.26], [2.57, 3.29, 15.41], [0.0, 0.0, 15.41], [-10.18, 10.8, 15.56], [-9.36, 7.51, 17.34], [1.75, 6.57, 17.49], [-0.82, 3.29, 17.49], [1.43, 3.99, 17.64], [-10.36, 10.56, 19.43], [0.0, 0.0, 19.58], [2.57, 3.29, 19.58], [-12.75, 7.51, 19.73], [1.61, 4.23, 21.51], [-0.82, 3.29, 21.67], [-11.79, 6.57, 21.67], [-9.55, 7.28, 21.82], [-12.87, 7.14, 23.66], [-12.28, 9.66, 23.5], [-9.99, 13.03, 23.69], [-9.95, 10.7, 23.98], [-9.47, 7.5, 25.91], [1.9, 6.55, 25.46], [-0.66, 3.25, 25.26], [1.51, 4.04, 25.38], [-10.81, 10.94, 27.67], [-0.85, 1.36, 28.19], [2.05, 3.66, 27.61], [-13.4, 7.84, 27.97], [0.76, 7.2, 6.63], [-3.93, 3.06, 7.41], [-1.13, 6.44, 7.5], [-1.53, 4.17, 7.06], [-0.99, 0.91, 8.95], [1.69, 6.58, 9.04], [-0.79, 3.27, 9.12], [-5.34, 4.01, 9.35], [-1.93, 3.98, 11.08], [-1.65, 6.57, 11.23], [-4.18, 3.29, 11.26], [0.8, 7.51, 11.37], [-5.16, 4.23, 13.17], [-7.59, 3.29, 13.32], [1.75, 6.57, 13.32], [-1.14, 0.7, 13.47], [0.61, 7.28, 15.26], [-4.2, 3.29, 15.41], [-1.63, 6.57, 15.41], [-1.77, 4.23, 15.56], [-0.96, 0.94, 17.34], [-5.02, 6.57, 17.49], [-7.59, 3.29, 17.49], [-5.35, 3.99, 17.64], [-1.96, 3.99, 19.43], [-1.63, 6.57, 19.58], [-4.2, 3.29, 19.58], [0.8, 7.51, 19.73], [-5.16, 4.23, 21.51], [-7.59, 3.29, 21.67], [1.75, 6.57, 21.67], [-1.14, 0.7, 21.82], [0.53, 7.41, 23.5], [-4.37, 3.4, 23.84], [-1.64, 6.6, 23.73], [-1.96, 4.3, 23.68], [-0.88, 0.95, 25.53], [-4.98, 6.69, 25.8], [-7.56, 3.25, 26.0], [-5.3, 4.11, 26.22], [-1.3, 3.86, 27.37], [-0.74, 6.35, 27.44], [-3.55, 3.32, 27.64], [1.59, 7.57, 27.98], [0.79, 7.14, 53.3], [-2.22, 6.85, 53.88], [-8.25, 3.61, 52.68], [0.93, 4.38, 51.76], [0.04, 7.73, 50.37], [-3.16, 7.58, 50.63], [0.04, 5.07, 48.57], [-8.14, 3.53, 48.53], [-2.19, 6.86, 47.38], [0.06, 7.65, 46.55], [0.87, 4.43, 45.4], [-2.17, 9.46, 45.36], [0.98, 6.99, 43.41], [-2.28, 6.89, 43.37], [-8.23, 3.55, 42.22], [0.96, 4.4, 41.39], [0.15, 7.63, 40.24], [-3.11, 7.53, 40.2], [0.04, 5.07, 38.25], [-8.14, 3.53, 38.21], [-2.19, 6.86, 37.06], [0.06, 7.65, 36.23], [0.87, 4.43, 35.09], [-2.17, 9.46, 35.05], [1.02, 6.96, 33.07], [-2.25, 6.85, 32.93], [-8.28, 3.61, 31.9], [0.96, 4.33, 31.02], [-0.19, 7.67, 29.95], [-3.5, 7.69, 29.83], [-8.08, 8.78, 53.3], [-11.09, 8.49, 53.88], [3.19, 5.25, 52.68], [-7.95, 6.02, 51.76], [-8.84, 9.37, 50.37], [-12.03, 9.22, 50.63], [-8.83, 6.71, 48.57], [3.3, 5.17, 48.53], [-11.06, 8.51, 47.38], [-8.82, 9.3, 46.55], [-8.0, 6.07, 45.4], [-11.05, 11.1, 45.36], [-7.9, 8.64, 43.41], [-11.16, 8.54, 43.37], [3.21, 5.19, 42.22], [-7.91, 6.04, 41.39], [-8.73, 9.28, 40.24], [-11.98, 9.18, 40.2], [-8.83, 6.71, 38.25], [3.3, 5.17, 38.21], [-11.06, 8.51, 37.06], [-8.82, 9.3, 36.23], [-8.0, 6.07, 35.09], [-11.05, 11.1, 35.05], [-7.91, 8.65, 33.14], [-11.13, 8.54, 33.16], [3.33, 5.22, 31.86], [-8.13, 6.15, 31.19], [-8.48, 9.14, 29.91], [-11.76, 9.14, 30.07], [-1.78, 3.85, 53.3], [-4.79, 3.56, 53.88], [-5.68, 6.9, 52.68], [-1.64, 1.09, 51.76], [-2.53, 4.44, 50.37], [-5.73, 4.29, 50.63], [-2.53, 1.78, 48.57], [-5.57, 6.81, 48.53], [-4.76, 3.58, 47.38], [-2.51, 4.37, 46.55], [-1.7, 1.14, 45.4], [-4.74, 6.17, 45.36], [-1.59, 3.71, 43.41], [-4.85, 3.61, 43.37], [-5.66, 6.84, 42.22], [-1.61, 1.11, 41.39], [-2.42, 4.35, 40.24], [-5.68, 4.25, 40.2], [-2.53, 1.78, 38.25], [-5.57, 6.81, 38.21], [-4.76, 3.58, 37.06], [-2.51, 4.37, 36.23], [-1.7, 1.14, 35.09], [-4.74, 6.17, 35.05], [-1.56, 3.66, 33.05], [-4.88, 3.59, 33.04], [-5.72, 6.91, 31.89], [-1.47, 1.08, 30.97], [-3.07, 4.48, 29.96], [-6.15, 4.45, 29.8], [-10.65, 5.49, 53.3], [-8.52, 11.78, 53.88], [0.62, 1.97, 52.68], [-5.38, 9.31, 51.76], [-11.41, 6.08, 50.37], [-9.46, 12.51, 50.63], [-6.26, 10.0, 48.57], [0.73, 1.88, 48.53], [-8.49, 11.79, 47.38], [-11.39, 6.01, 46.55], [-5.43, 9.36, 45.4], [-13.62, 7.81, 45.36], [-10.47, 5.35, 43.41], [-8.59, 11.82, 43.37], [0.64, 1.91, 42.22], [-5.34, 9.33, 41.39], [-11.3, 5.99, 40.24], [-9.41, 12.46, 40.2], [-6.26, 10.0, 38.25], [0.73, 1.88, 38.21], [-8.49, 11.79, 37.06], [-11.39, 6.01, 36.23], [-5.43, 9.36, 35.09], [-13.62, 7.81, 35.05], [-10.49, 5.38, 33.15], [-8.58, 11.81, 33.11], [0.78, 1.89, 31.95], [-5.54, 9.5, 31.11], [-11.04, 5.92, 29.94], [-9.08, 12.32, 29.98]], "largest_force_eV_per_A": 0.062}, "notes_on_the_results": {"warnings": ["The slab of LaAsTe carries a field, by which its levels are put 0.19 eV lower at the interface than in its middle. The values are less sure for that.", "The joined cell has next to no gap in r²SCAN, so the offsets depend on how the states there are filled.", "The joined cell has rearranged, moving an atom of Mg in MgSiAs₂ by 1.6 Å, and another search could end elsewhere."]}, "run_times": ["structure search with the learned potential PET-MAD and D3 (252 atoms): 353 s on 16 vCPUs (Intel Xeon).", "r²SCAN+rVV10 potentials and edges of a bulk crystal in our DFT code, 2 runs (8 to 12 atoms): 10 to 14 s each on 16 vCPUs (Intel Xeon).", "HSE06 band edges of a bulk crystal in our DFT code, 2 runs (8 to 12 atoms): 16 to 24 s each on 16 vCPUs (AMD EPYC).", "r²SCAN+rVV10 relaxation of a slab in our DFT code (252 atoms): 1,769 s on 60 vCPUs (AMD EPYC).", "r²SCAN+rVV10 single point of a slab in our DFT code (252 atoms): 448 s on 60 vCPUs (AMD EPYC).", "r²SCAN+rVV10 relaxation of a slab in our DFT code, 2 runs (120 to 132 atoms): 187 to 382 s each on 16 vCPUs (AMD EPYC).", "r²SCAN+rVV10 single point of a slab in our DFT code, 2 runs (120 to 132 atoms): 202 to 540 s each on 16 vCPUs (AMD EPYC, Intel Xeon).", "r²SCAN+rVV10 relaxation of a slab in our DFT code, with no result as it stopped with an error, 2 runs: 895 to 902 s each on 16 vCPUs (AMD EPYC)."]}